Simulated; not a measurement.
{"formula": "InTaF6", "space_group": "P1", "property": "Bader charges", "method": {"name": "r²SCAN, with Bader's analysis of the density", "program": "our DFT code", "known_error": "In our tests on over 100 crystals, our DFT code's and VASP's mean charges of an element differed by 0.01 e in the median, and by about 0.3 e at most, in perchlorates, where our DFT code's match a calculation with all the electrons."}, "notes": ["A Bader charge is not an oxidation state: in a salt it's usually smaller, and in an alloy it also counts how the atoms share the space.", "Our own script averages the atoms' charges, and gives any maximum of the density on a bond between two like atoms of a non-metal or metalloid to those atoms.", "The values leave out spin–orbit coupling.", "The remaining notes are on the crystal's structure and ground state.", "The gap of a halide in r²SCAN is typically 25 to 35% too narrow, by our tests.", "With spin–orbit coupling a gap in r²SCAN is usually too narrow, so it needn't be nearer the real one than the gap without."], "values": {"mean_charges_e": {"In": 1.0, "Ta": 3.28, "F": -0.71}, "mean_basin_volumes_Å3": {"In": 28.6, "Ta": 8.6, "F": 15.6}}, "structure": {"cell": {"a": 5.101, "b": 5.101, "c": 5.106, "alpha": 95.93, "beta": 95.88, "gamma": 95.68}, "sites": [["In", "1a", 0, 0, 0], ["Ta", "1a", 0.5097, 0.5145, 0.4759], ["F", "1a", 0.1985, 0.3135, 0.5531], ["F", "1a", 0.3128, 0.6034, 0.1644], ["F", "1a", 0.4264, 0.8262, 0.6745], ["F", "1a", 0.597, 0.2031, 0.2762], ["F", "1a", 0.7113, 0.4345, 0.787], ["F", "1a", 0.8211, 0.7119, 0.3859]], "relaxed_in": "r²SCAN", "starting_structure": "a guess, made by putting other elements into another crystal's structure, and relaxing or resizing it with learned potentials"}, "ground_state": {"method": "r²SCAN", "program": "our DFT code", "energy_above_hull_meV_per_atom": 0, "magnetic_order": "none"}, "run_times": {"this_property": ["Our DFT code, r²SCAN single point with Bader charges (8 atoms, 320 k-points): 10 s on 16 vCPUs (AMD EPYC)."]}}